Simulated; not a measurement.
{"series": "Adsorption of the fluorocarbons on bare anatase TiO₂(101)", "what_changes": "the carbon frame", "about": "These values are gathered from the members' own records, and the series may have further members that aren't given here. A pair of members is compared in the methods that have both. The methods disagree on it if two put it in opposite orders, each by more than any stated margin, and it's otherwise too close to tell if one is within that margin. Signs are counted likewise. A percentage is null where the mean size is within the margin. Agreement between methods doesn't show that they're right.", "quantities": [{"quantity": "adsorption energy, in eV", "methods_and_checks": ["Plane-wave PAW DFT, with one adsorbate in a periodic slab's cell. A learned potential proposed the poses, r²SCAN+rVV10 relaxed the best, and the other functionals took its lowest structure, which they relaxed again on metals and left as it was elsewhere, so another form may be lower in them. Each value is for the lowest structure found in which the adsorbate stays whole, counted from the clean slab and the free adsorbate, and is negative for binding. A member that reacted in every start, or in effect in its lowest structure, is missing. Reactions weren't searched for and no barrier was calculated, so a member with no remark on a lower product may be only metastable too. Members can also differ in their cell, as each one's coverage shows, and unlike surfaces in their slab's thickness and in how fully they're ended."], "members": [{"member": "CF4", "note": "0.9 per nm²; F bonded to the surface's Ti at 2.53 Å; its class is unchecked against measurements", "r²SCAN+rVV10": -0.33, "rev-vdW-DF2": -0.2, "RPBE-D3": -0.12, "HSE06-D3": -0.22, "ωB97M-V": -0.3}, {"member": "C4F6", "note": "0.9 per nm²; F bonded to the surface's Ti at 2.40 Å; the search also met a lower product of a reaction, at -1.10 eV in r²SCAN+rVV10; its class is unchecked against measurements", "r²SCAN+rVV10": -0.86, "rev-vdW-DF2": -0.6, "RPBE-D3": -0.41, "HSE06-D3": -0.72, "ωB97M-V": -0.87}, {"member": "C4F8", "note": "0.9 per nm²; F bonded to the surface's Ti at 2.44 Å; its class is unchecked against measurements", "r²SCAN+rVV10": -0.51, "rev-vdW-DF2": -0.33, "RPBE-D3": -0.24, "HSE06-D3": -0.41, "ωB97M-V": -0.51}], "agreement": {"margin": 0.05, "all methods": {"on_each_member's_sign": {"agree": 3, "disagree": 0}, "on_each_pair's_order": {"agree": 3, "disagree": 0}}, "rev-vdW-DF2 against r²SCAN+rVV10": {"on_each_member's_sign": {"agree": 3, "disagree": 0}, "on_each_pair's_order": {"agree": 3, "disagree": 0}, "mean_difference": 0.19, "mean_absolute_difference_as_percent_of_the_mean_size": 33.5, "mean_absolute_difference_in_changes_between_members_as_percent_of_their_mean_size": 24.5}, "RPBE-D3 against r²SCAN+rVV10": {"on_each_member's_sign": {"agree": 3, "disagree": 0}, "on_each_pair's_order": {"agree": 3, "disagree": 0}, "mean_difference": 0.31, "mean_absolute_difference_as_percent_of_the_mean_size": 54.7, "mean_absolute_difference_in_changes_between_members_as_percent_of_their_mean_size": 45.3}, "HSE06-D3 against r²SCAN+rVV10": {"on_each_member's_sign": {"agree": 3, "disagree": 0}, "on_each_pair's_order": {"agree": 3, "disagree": 0}, "mean_difference": 0.117, "mean_absolute_difference_as_percent_of_the_mean_size": 20.6, "mean_absolute_difference_in_changes_between_members_as_percent_of_their_mean_size": 7.5}, "ωB97M-V against r²SCAN+rVV10": {"on_each_member's_sign": {"agree": 3, "disagree": 0}, "on_each_pair's_order": {"agree": 3, "disagree": 0}, "mean_difference": 0.00667, "mean_absolute_difference_as_percent_of_the_mean_size": 2.4, "mean_absolute_difference_in_changes_between_members_as_percent_of_their_mean_size": 7.5}}}]}